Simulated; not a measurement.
{"series": "Sb in place of Mo at the dislocations of Mo", "what_changes": "the dislocation", "about": "These values are gathered from the members' own records, and the series may have further members that aren't given here. A pair of members is compared in the methods that have both. The methods disagree on it if two put it in opposite orders, each by more than any stated margin, and it's otherwise too close to tell if one is within that margin. Signs are counted likewise. A percentage is null where the mean size is within the margin. Agreement between methods doesn't show that they're right.", "quantities": [{"quantity": "the binding energy at the best place found, in eV (positive for attraction)", "methods_and_checks": ["Plane-wave PAW DFT, on periodic arrays of dislocations 1 to 4 nm apart. PBEsol relaxed the structures, or RPBE those of Fe, Co and Ni, and the other methods are single points. This kind of calculation narrowly missed its check against measurements. r²SCAN gave 9 of 13 bindings within a factor of 1.5 (median error 18%), while H in Al, N in Fe, O in Ta and Ag in Al were 36 to 70% too weak. Differences between like cases had 13 of 16 signs right, but a median error of 53%, where 50% was allowed. That covers only the hosts Al, Fe, Ni, Cu, Ag, Ta and W."], "members": [{"member": "1/2⟨111⟩ edge dislocation", "PBEsol": 1.18, "r²SCAN": 1.22, "RPBE": 1.21}, {"member": "1/2⟨111⟩ screw dislocation", "PBEsol": 0.67, "r²SCAN": 0.68, "RPBE": 0.67}, {"member": "1/2⟨111⟩ 71° mixed dislocation", "PBEsol": 1.0, "r²SCAN": 1.0, "RPBE": 1.0}, {"member": "⟨100⟩ edge dislocation", "PBEsol": 1.51, "r²SCAN": 1.48, "RPBE": 1.48}], "agreement": {"margin": 0.03, "all methods": {"on_each_member's_sign": {"agree": 4, "disagree": 0}, "on_each_pair's_order": {"agree": 6, "disagree": 0}}, "r²SCAN against PBEsol": {"on_each_member's_sign": {"agree": 4, "disagree": 0}, "on_each_pair's_order": {"agree": 6, "disagree": 0}, "mean_difference": 0.005, "mean_absolute_difference_as_percent_of_the_mean_size": 1.8, "mean_absolute_difference_in_changes_between_members_as_percent_of_their_mean_size": 8.1}, "RPBE against PBEsol": {"on_each_member's_sign": {"agree": 4, "disagree": 0}, "on_each_pair's_order": {"agree": 6, "disagree": 0}, "mean_difference": 0.0, "mean_absolute_difference_as_percent_of_the_mean_size": 1.4, "mean_absolute_difference_in_changes_between_members_as_percent_of_their_mean_size": 6.7}}}]}